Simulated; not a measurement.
{"material": "P2/c InTaO₄(110) on Pnma GdAlO₃(100)", "family": "junctions of semiconductors and insulators", "design": {"substrate": "GdAlO3", "film": "InTaO4", "fit": 1}, "method": "One abrupt interface between two stoichiometric slabs in vacuum, at 0 K, with the film strained to the substrate. Indices are on the axes of each space group's standard setting. Each crystal was relaxed beforehand in r²SCAN+rVV10 in VASP. The learned potential PET-MAD ranked its faces and endings, and with D3 chose the arrangement, and but for magnetic metals and some other magnets set the film's thinning and inner displacements and each slab's far face, which DFT holds as they are. r²SCAN+rVV10 in our DFT code (PAW, 480 eV, dipole correction) relaxed up to 6 Å on each side of the interface, and the same atoms of each slab alone, for up to three pairs of endings. The values are those of the pair with the highest work of separation less the cost of its two cuts, which is the potential's less what the bare slabs gain in DFT. Band edges are those of the unstrained bulk crystals in HSE06, plus any spin–orbit shift from r²SCAN in VASP, lined up by the atoms' potentials in each slab's middle, and followed to the interface along any field there.", "check_against_measurements": {"summary": "The valence offsets were compared with published measurements on 103 pairs, whatever face was measured, and the conduction offsets on 40, many of them derived from measured gaps. They were 0.91 and 0.93 eV off (root mean square). Half of the valence offsets were within 0.38 eV, but 19 missed by over 1 eV, and the worst by 3.9 eV. Sorted afterwards, those with a face that is said to be made neutral by a partly filled plane, or with a warning of a field, did no better than predicting no change, and those with a gap of over 6 eV were about 1.2 eV off. The work and the dipole are unchecked. About a fifth of the library was added after this comparison: most of its magnets, ordered alloys and semimetals, every crystal of over 24 atoms, and those with Pr, Nd or a noble gas.", "properties": {"valence offset": {"bar": "missed, with a mean error in a change of 0.92 eV, against a bar of 0.35 and 1.76 for predicting no change", "least_change_taken_as_resolved": "0.95 eV"}, "conduction offset": {"bar": "missed, with a mean error in a change of 0.70 eV, against a bar of 0.35 and 1.42 for predicting no change", "least_change_taken_as_resolved": "0.95 eV"}}}, "known_limit": "Where our DFT code holds a lanthanide's 4f shell in the core, it uses pslibrary's PAW files with an added f projector. That projector was set by agreement with VASP, so a repeat in VASP isn't wholly independent.", "warnings": ["The 4f electrons of Gd are held in the core, as for a trivalent atom, by pslibrary's PAW files with an added f projector that was set by agreement with VASP.", "Nothing tests how far the two crystals would react in time, or whether this interface could be grown. Other faces, endings or oxygen contents can give very different values."], "substrate": {"formula": "GdAlO3", "space_group": "Pnma", "lattice_lengths_A": [5.278, 7.403, 5.214], "face": "(100)", "cells_in_the_ending": 1, "outer_planes_before_relaxing": "O₂, GdAl₂O₂ at 1.1 Å, Gd at 1.3 Å, O₂ at 2.3 Å", "on_the_relaxed_bare_face": "each element's outermost atom lies at a depth of 0.0 Å for O, 0.7 Å for Gd and 1.0 Å for Al", "hse06_gap_eV": 6.84, "r2scan_rvv10_gap_without_spin_orbit_coupling_eV": 5.81, "spin_orbit_coupling_included": true, "bare_ionisation_energy_eV": 7.83, "bare_electron_affinity_eV": 0.99}, "film": {"formula": "InTaO4", "space_group": "P2/c", "lattice_lengths_A": [4.837, 5.782, 5.162], "face": "(110)", "cells_in_the_ending": 1, "outer_planes_before_relaxing": "InTaO₂, O₂ at 0.8 Å, O₂ at 2.0 Å, InTaO₂ at 2.7 Å", "on_the_relaxed_bare_face": "each element's outermost atom lies at a depth of 0.0 Å for O, 0.7 Å for In and 0.8 Å for Ta", "note": "The lattice lengths are the unstrained crystal's, and the bare levels the strained film's.", "hse06_gap_eV": 5.36, "r2scan_rvv10_gap_without_spin_orbit_coupling_eV": 4.31, "spin_orbit_coupling_included": true, "bare_ionisation_energy_eV": 8.23, "bare_electron_affinity_eV": 2.87}, "fit": "1 cell of InTaO₄(110) on 1 of GdAlO₃(100), with [001] along [001], in 38.6 Å² and 130 atoms; the film is strained by +1.2% and −2.0% in the plane and +0.5% along its normal", "values": {"valence_offset_eV": 0.55, "conduction_offset_eV": -0.93, "work_of_separation_J_per_m2": 1.71, "shortest_distance_across_A": 2.14, "interface_dipole_eV": 0.95, "alignment": "straddling (type I), with the lower conduction edge in InTaO₄ and the higher valence edge in InTaO₄"}, "standard_errors": {}, "definitions": {"valence_offset_eV": "The film's valence edge less the substrate's.", "conduction_offset_eV": "The film's conduction edge less the substrate's.", "work_of_separation_J_per_m2": "The energy to part the interface into two relaxed slabs, with the film still strained.", "shortest_distance_across_A": "The shortest distance between an atom of the substrate and one of the film.", "interface_dipole_eV": "How far joining raises the film's levels against the substrate's, from where a common vacuum level puts them."}, "search": ["the learned potential PET-MAD, with D3's dispersion, relaxed 32 placings, and has a work of separation of 1.72 J/m² for this one", "GdAlO₃ ends, before relaxing and in one cell of its face, in O₂, GdAl₂O₂ at 1.1 Å, Gd at 1.3 Å, O₂ at 2.3 Å", "InTaO₄ ends, before relaxing and in one cell of its face, in InTaO₂, O₂ at 0.8 Å, O₂ at 2.0 Å, InTaO₂ at 2.7 Å", "the potential has no spin, and was given Y in place of Gd"], "other_endings": [], "bonding": "shortest distance across 2.14 Å (Ta–O, the film's atom first); contacts within 1.17 times their covalent radii and 0.7 Å of both atoms' shortest: Ta–O 2.6 per nm² at 2.14 Å, In–O 2.6 per nm² at 2.16 Å, O–Gd 5.2 per nm² at 2.19–2.47 Å", "structure": {"cell_A": [[5.214, 0.0, 0.0], [0.0, 7.403, 0.0], [0.0, 0.0, 51.2]], "symbols": "O O Gd O Al Al O Gd O O O O Gd O Al Al O Gd O O O O Gd O Al Al O Gd O O O O Gd O Al Al O Gd O O O O Gd O Al Al O Gd O O O O Gd O Al Al O Gd O O O O Gd O Al Al O Gd O O O O Ta In O O O O In Ta O O O O Ta In O O O O In Ta O O O O Ta In O O O O In Ta O O O O Ta In O O O O In Ta O O O O Ta In O O O O In Ta O O", "substrate_atoms": 70, "positions_from_the_learned_potential_A": [[3.56, 3.58, 6.83], [3.56, 0.12, 6.84], [2.77, 5.55, 7.52], [0.44, 1.85, 7.57], [5.09, 0.09, 7.84], [5.09, 3.61, 7.83], [4.98, 5.55, 7.79], [2.64, 1.85, 7.89], [1.51, 4.0, 8.78], [1.51, 7.11, 8.78], [4.16, 3.39, 9.38], [4.16, 0.31, 9.38], [0.11, 5.55, 10.12], [2.17, 1.85, 10.28], [2.6, 0.01, 10.37], [2.6, 3.69, 10.37], [3.03, 5.55, 10.45], [5.17, 1.85, 10.68], [1.1, 4.01, 11.49], [1.1, 7.09, 11.49], [3.68, 3.39, 11.94], [3.68, 0.32, 11.94], [2.56, 5.55, 12.81], [0.4, 1.85, 12.94], [0.0, 0.0, 13.02], [0.0, 3.7, 13.02], [4.82, 5.55, 13.1], [2.66, 1.85, 13.24], [1.49, 4.0, 14.15], [1.49, 7.1, 14.15], [4.1, 3.4, 14.53], [4.1, 0.3, 14.53], [0.05, 5.55, 15.45], [2.21, 1.85, 15.58], [2.61, 0.0, 15.66], [2.61, 3.7, 15.66], [3.0, 5.55, 15.74], [5.16, 1.85, 15.88], [1.12, 4.0, 16.79], [1.12, 7.1, 16.79], [3.73, 3.4, 17.17], [3.73, 0.3, 17.17], [2.56, 5.55, 18.08], [0.4, 1.85, 18.22], [0.0, 0.0, 18.3], [0.0, 3.7, 18.3], [4.82, 5.55, 18.38], [2.66, 1.85, 18.52], [1.54, 4.01, 19.37], [1.53, 7.09, 19.38], [4.12, 3.4, 19.83], [4.12, 0.3, 19.84], [0.04, 5.56, 20.67], [2.21, 1.85, 20.84], [2.61, 7.38, 20.94], [2.6, 3.72, 20.93], [3.02, 5.55, 21.04], [5.14, 1.85, 21.16], [1.03, 3.95, 21.9], [1.06, 7.14, 21.94], [3.65, 3.43, 22.56], [3.67, 0.27, 22.56], [2.62, 5.55, 23.5], [0.21, 1.85, 23.46], [0.08, 7.33, 23.46], [0.07, 3.79, 23.41], [4.83, 5.56, 23.57], [2.43, 1.86, 23.72], [1.54, 3.86, 24.44], [1.55, 7.24, 24.54], [4.4, 3.32, 44.3], [4.94, 6.75, 44.37], [4.93, 5.01, 43.61], [4.59, 1.32, 43.69], [1.43, 4.62, 43.19], [2.73, 0.72, 43.06], [4.04, 5.29, 41.99], [0.42, 1.67, 41.88], [2.17, 4.47, 41.26], [2.12, 0.78, 41.33], [1.35, 6.47, 41.07], [3.09, 2.62, 41.05], [3.78, 0.38, 40.28], [0.36, 3.94, 40.21], [4.75, 2.25, 40.0], [4.79, 5.98, 39.98], [1.18, 1.31, 39.47], [2.98, 5.02, 39.3], [4.01, 2.39, 38.28], [0.55, 6.08, 38.11], [2.2, 1.42, 37.61], [2.2, 5.13, 37.59], [1.4, 3.43, 37.38], [3.18, 6.99, 37.35], [3.85, 4.76, 36.52], [0.41, 0.93, 36.48], [4.82, 6.63, 36.28], [4.83, 2.94, 36.26], [1.26, 5.68, 35.76], [3.02, 1.97, 35.59], [4.08, 6.74, 34.55], [0.62, 3.03, 34.38], [2.26, 5.78, 33.88], [2.27, 2.08, 33.86], [1.47, 0.38, 33.65], [3.24, 3.95, 33.62], [3.91, 1.72, 32.79], [0.47, 5.28, 32.76], [4.89, 3.58, 32.55], [4.9, 7.29, 32.53], [1.33, 2.63, 32.03], [3.08, 6.33, 31.86], [4.11, 3.68, 30.84], [0.69, 0.01, 30.66], [2.29, 2.75, 30.14], [2.33, 6.46, 30.15], [1.49, 4.77, 29.96], [3.28, 0.93, 29.84], [3.98, 6.09, 29.12], [0.53, 2.23, 29.01], [4.94, 0.52, 28.81], [4.91, 4.24, 28.88], [1.43, 7.0, 28.28], [3.06, 3.46, 28.15], [4.37, 0.49, 27.07], [0.51, 4.24, 26.97], [2.44, 7.34, 26.52], [2.2, 3.81, 26.49], [2.54, 2.0, 25.86], [3.05, 5.39, 25.88]], "relaxed_positions_A": [[3.56, 3.58, 6.83], [3.56, 0.12, 6.84], [2.77, 5.55, 7.52], [0.44, 1.85, 7.57], [5.09, 0.09, 7.84], [5.09, 3.61, 7.83], [4.98, 5.55, 7.79], [2.64, 1.85, 7.89], [1.51, 4.0, 8.78], [1.51, 7.11, 8.78], [4.16, 3.39, 9.38], [4.16, 0.31, 9.38], [0.11, 5.55, 10.12], [2.17, 1.85, 10.28], [2.6, 0.01, 10.37], [2.6, 3.69, 10.37], [3.03, 5.55, 10.45], [5.17, 1.85, 10.68], [1.1, 4.01, 11.49], [1.1, 7.09, 11.49], [3.68, 3.39, 11.94], [3.68, 0.32, 11.94], [2.56, 5.55, 12.81], [0.4, 1.85, 12.94], [0.0, 0.0, 13.02], [0.0, 3.7, 13.02], [4.82, 5.55, 13.1], [2.66, 1.85, 13.24], [1.49, 4.0, 14.15], [1.49, 7.1, 14.15], [4.1, 3.4, 14.53], [4.1, 0.3, 14.53], [0.05, 5.55, 15.45], [2.21, 1.85, 15.58], [2.61, 0.0, 15.66], [2.61, 3.7, 15.66], [3.0, 5.55, 15.74], [5.16, 1.85, 15.88], [1.12, 4.0, 16.79], [1.12, 7.1, 16.79], [3.73, 3.4, 17.17], [3.73, 0.3, 17.17], [2.56, 5.55, 18.08], [0.4, 1.85, 18.22], [0.0, 0.0, 18.3], [0.0, 3.7, 18.3], [4.82, 5.55, 18.38], [2.66, 1.85, 18.52], [1.51, 3.99, 19.4], [1.5, 7.11, 19.42], [4.1, 3.41, 19.83], [4.1, 0.29, 19.83], [0.04, 5.56, 20.71], [2.25, 1.85, 20.89], [2.61, 7.38, 20.95], [2.61, 3.72, 20.94], [2.99, 5.55, 21.01], [5.14, 1.85, 21.17], [1.08, 3.94, 21.96], [1.11, 7.16, 22.01], [3.69, 3.46, 22.54], [3.71, 0.24, 22.54], [2.6, 5.55, 23.49], [0.17, 1.85, 23.52], [0.09, 7.33, 23.49], [0.07, 3.78, 23.45], [4.86, 5.56, 23.58], [2.44, 1.85, 23.72], [1.53, 3.84, 24.49], [1.55, 7.25, 24.59], [4.4, 3.32, 44.36], [4.94, 6.75, 44.42], [4.93, 5.01, 43.66], [4.59, 1.32, 43.74], [1.43, 4.62, 43.24], [2.73, 0.72, 43.11], [4.03, 5.29, 42.05], [0.42, 1.68, 41.94], [2.17, 4.48, 41.32], [2.11, 0.79, 41.39], [1.34, 6.47, 41.13], [3.09, 2.62, 41.1], [3.78, 0.39, 40.33], [0.35, 3.94, 40.26], [4.75, 2.25, 40.06], [4.79, 5.98, 40.04], [1.17, 1.32, 39.53], [2.98, 5.02, 39.36], [4.0, 2.39, 38.34], [0.55, 6.09, 38.17], [2.19, 1.42, 37.66], [2.2, 5.13, 37.64], [1.4, 3.43, 37.44], [3.17, 7.0, 37.4], [3.84, 4.77, 36.58], [0.4, 0.93, 36.54], [4.82, 6.63, 36.33], [4.83, 2.94, 36.32], [1.25, 5.68, 35.81], [3.01, 1.98, 35.65], [4.07, 6.74, 34.61], [0.61, 3.04, 34.44], [2.26, 5.78, 33.94], [2.27, 2.09, 33.92], [1.47, 0.39, 33.71], [3.24, 3.95, 33.67], [3.91, 1.72, 32.85], [0.47, 5.29, 32.81], [4.89, 3.59, 32.61], [4.89, 7.3, 32.59], [1.32, 2.63, 32.08], [3.08, 6.33, 31.92], [4.1, 3.69, 30.89], [0.69, 0.02, 30.71], [2.29, 2.75, 30.18], [2.32, 6.46, 30.2], [1.49, 4.78, 30.02], [3.28, 0.93, 29.89], [3.98, 6.09, 29.17], [0.52, 2.24, 29.06], [4.94, 0.52, 28.86], [4.9, 4.23, 28.92], [1.43, 7.0, 28.33], [3.05, 3.46, 28.19], [4.38, 0.49, 27.11], [0.52, 4.26, 27.02], [2.44, 7.34, 26.56], [2.2, 3.8, 26.53], [2.55, 1.99, 25.9], [3.06, 5.38, 25.91]], "largest_force_eV_per_A": 0.022}, "run_times": ["structure search with the learned potential PET-MAD and D3 (130 atoms): 296 s on 16 vCPUs (AMD EPYC).", "r²SCAN+rVV10 potentials and edges of a bulk crystal in our DFT code (20 atoms): 5 s on 16 vCPUs (AMD EPYC).", "HSE06 band edges of a bulk crystal in our DFT code (20 atoms): 28 s on 16 vCPUs (AMD EPYC).", "r²SCAN+rVV10 potentials and edges of a bulk crystal in our DFT code (12 atoms): 5 s on 16 vCPUs (AMD EPYC).", "HSE06 band edges of a bulk crystal in our DFT code (12 atoms): 8 s on 16 vCPUs (AMD EPYC).", "r²SCAN+rVV10 relaxation of a slab in our DFT code, 2 runs (70 to 130 atoms): 84 to 1,134 s each on 16 vCPUs (AMD EPYC, Intel Xeon).", "r²SCAN+rVV10 single point of a slab in our DFT code, 2 runs (70 to 130 atoms): 59 to 460 s each on 16 vCPUs (AMD EPYC, Intel Xeon).", "r²SCAN+rVV10 relaxation of a slab in our DFT code (60 atoms): 48 s on 16 vCPUs (AMD EPYC).", "r²SCAN+rVV10 single point of a slab in our DFT code (60 atoms): 36 s on 16 vCPUs (AMD EPYC)."]}